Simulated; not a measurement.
{"series": "Adsorption of the hydrogen halides on amorphous Si₃N₄ with 4.3 NH₂ and 4.3 NH per nm², beyond DFT", "what_changes": "the halogen", "about": "These values are gathered from the members' own records, and the series may have further members that aren't given here. A pair of members is compared in the methods that have both. The methods disagree on it if two put it in opposite orders, each by more than any stated margin, and it's otherwise too close to tell if one is within that margin. Signs are counted likewise. A percentage is null where the mean size is within the margin. Agreement between methods doesn't show that they're right.", "quantities": [{"quantity": "adsorption energy, in eV", "methods_and_checks": ["Plane-wave PAW DFT, with one adsorbate in a periodic slab's cell. A learned potential proposed the poses, r²SCAN+rVV10 relaxed the best, and the other functionals took its lowest structure, which they relaxed again on metals and left as it was elsewhere, so another form may be lower in them. Each value is for the lowest structure found in which the adsorbate stays whole, counted from the clean slab and the free adsorbate, and is negative for binding. A member that reacted in every start, or in effect in its lowest structure, is missing. Reactions weren't searched for and no barrier was calculated, so a member with no remark on a lower product may be only metastable too. Members can also differ in their cell, as each one's coverage shows, and unlike surfaces in their slab's thickness and in how fully they're ended. The methods beyond DFT are single points on r²SCAN+rVV10's structures. The RPA takes the whole slab and PBEsol's orbitals, and rSE adds renormalised single excitations. A CCSD(T)-corrected value is RPA+rSE's on the slab, or failing that r²SCAN+rVV10's, plus CCSD(T)'s difference from it on a capped cluster."], "members": [{"member": "HF", "note": "0.9 per nm²; hydrogen-bonded; counted from a metastable form of the clean slab; in r²SCAN+rVV10 its class is unchecked against measurements; in CCSD(T) its class is unchecked against measurements", "CCSD(T)-corrected": -0.83, "RPA+rSE": -0.92, "RPA": -0.78, "r²SCAN+rVV10": -1.0, "rev-vdW-DF2": -0.95, "RPBE-D3": -0.93, "HSE06-D3": -0.93, "ωB97M-V": -0.89}, {"member": "HCl", "note": "0.9 per nm²; no bond to the surface; counted from a metastable form of the clean slab; the search also met a lower product of a reaction, at -1.41 eV in r²SCAN+rVV10; in r²SCAN+rVV10 its class is unchecked against measurements; in CCSD(T) its class is unchecked against measurements", "CCSD(T)-corrected": -0.22, "RPA+rSE": -0.23, "RPA": -0.17, "r²SCAN+rVV10": -0.24, "rev-vdW-DF2": -0.23, "RPBE-D3": -0.25, "HSE06-D3": -0.27, "ωB97M-V": -0.25}], "agreement": {"margin": 0.05, "all methods": {"on_each_member's_sign": {"agree": 2, "disagree": 0}, "on_each_pair's_order": {"agree": 1, "disagree": 0}}, "RPA+rSE against CCSD(T)-corrected": {"on_each_member's_sign": {"agree": 2, "disagree": 0}, "on_each_pair's_order": {"agree": 1, "disagree": 0}, "mean_difference": -0.05, "mean_absolute_difference_as_percent_of_the_mean_size": 9.5, "mean_absolute_difference_in_changes_between_members_as_percent_of_their_mean_size": 13.1}, "RPA against CCSD(T)-corrected": {"on_each_member's_sign": {"agree": 2, "disagree": 0}, "on_each_pair's_order": {"agree": 1, "disagree": 0}, "mean_difference": 0.05, "mean_absolute_difference_as_percent_of_the_mean_size": 9.5, "mean_absolute_difference_in_changes_between_members_as_percent_of_their_mean_size": 0.0}, "r²SCAN+rVV10 against CCSD(T)-corrected": {"on_each_member's_sign": {"agree": 2, "disagree": 0}, "on_each_pair's_order": {"agree": 1, "disagree": 0}, "mean_difference": -0.095, "mean_absolute_difference_as_percent_of_the_mean_size": 18.1, "mean_absolute_difference_in_changes_between_members_as_percent_of_their_mean_size": 24.6}, "rev-vdW-DF2 against CCSD(T)-corrected": {"on_each_member's_sign": {"agree": 2, "disagree": 0}, "on_each_pair's_order": {"agree": 1, "disagree": 0}, "mean_difference": -0.065, "mean_absolute_difference_as_percent_of_the_mean_size": 12.4, "mean_absolute_difference_in_changes_between_members_as_percent_of_their_mean_size": 18.0}, "RPBE-D3 against CCSD(T)-corrected": {"on_each_member's_sign": {"agree": 2, "disagree": 0}, "on_each_pair's_order": {"agree": 1, "disagree": 0}, "mean_difference": -0.065, "mean_absolute_difference_as_percent_of_the_mean_size": 12.4, "mean_absolute_difference_in_changes_between_members_as_percent_of_their_mean_size": 11.5}, "HSE06-D3 against CCSD(T)-corrected": {"on_each_member's_sign": {"agree": 2, "disagree": 0}, "on_each_pair's_order": {"agree": 1, "disagree": 0}, "mean_difference": -0.075, "mean_absolute_difference_as_percent_of_the_mean_size": 14.3, "mean_absolute_difference_in_changes_between_members_as_percent_of_their_mean_size": 8.2}, "ωB97M-V against CCSD(T)-corrected": {"on_each_member's_sign": {"agree": 2, "disagree": 0}, "on_each_pair's_order": {"agree": 1, "disagree": 0}, "mean_difference": -0.045, "mean_absolute_difference_as_percent_of_the_mean_size": 8.6, "mean_absolute_difference_in_changes_between_members_as_percent_of_their_mean_size": 4.9}}}]}